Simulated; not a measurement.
{"formula": "Sc2Pd3Si5", "space_group": "Ibam", "property": "plasma frequency and Fermi velocity", "method": {"name": "r²SCAN", "program": "The DFT code and BoltzTraP2 26.3.1", "known_error": "In our tests on 28 metals, its plasma frequencies missed the measured ones by 13% in the median and were mostly too high, most of all in the magnets Fe and FeSn, at 1.7 and 2.6 times the measured."}, "notes": ["BoltzTraP2 interpolated the bands from 832 irreducible k-points. The sums over the Fermi surface are at 300 K, without spin–orbit coupling. The plasma frequency is Drude's, unscreened. All electrons are taken to have one mean free path λ, which isn't calculated. Correlations that make electrons heavier are left out."], "values": {"plasma_frequency_eV": 3.22, "rms_fermi_velocity_1e5_m_per_s": 4.75, "resistivity_times_mean_free_path_1e-16_ohm_m2": 24.2, "lowest_plasma_frequency_eV": 2.45, "highest_plasma_frequency_eV": 3.66, "resistivity_times_mean_free_path_along_best_axis_1e-16_ohm_m2": 18.4, "resistivity_times_mean_free_path_along_worst_axis_1e-16_ohm_m2": 39.2}, "structure": {"cell": {"a": 9.958, "b": 11.123, "c": 5.789}, "sites": [["Sc", "8j", 0.2289, 0.3718, 0], ["Pd", "4a", 0, 0, 0.25], ["Pd", "8j", 0.117, 0.6379, 0], ["Si", "4b", 0.5, 0, 0.25], ["Si", "8g", 0, 0.2273, 0.25], ["Si", "8j", 0.1531, 0.1145, 0]], "relaxed_in": "r²SCAN", "starting_structure": "a guess, made by putting other elements into a known structure and scaling its cell"}, "ground_state": {"method": "r²SCAN", "program": "dft", "energy_above_hull_meV_per_atom": 72, "magnetic_order": "none"}, "notes_on_the_results": {"notes": ["The plasma frequency is 3.66 eV along c, 3.43 along b and 2.45 along a, with a root mean square of 3.22. On their own k-mesh, these sums have 0.28 states per eV and atom at the Fermi level.", "The resistivity times λ is 18.4 × 10⁻¹⁶ Ω m² along c, 22.7 along b and 39.2 along a, with a harmonic mean of 24.2."]}, "run_times": {"this_property": ["r²SCAN single point with band energies, 7 runs (20 atoms, 144 k-points): from 22 s (bands at 120 k-points) to 1.7 min (bands at 320 k-points) on 16 vCPUs (Intel Xeon), summing to 7.0 min.", "BoltzTraP2, band interpolation and Boltzmann transport, 4 runs (20 atoms, 6 bands): from 4 s (51 irreducible k-points) to 6 s (832 irreducible k-points) on 4 vCPUs (AMD EPYC), summing to 18 s.", "Together these used 1.9 vCPU-hours."]}}